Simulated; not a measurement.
{"series": "The (100) films of Cu (fcc), with O on the upper face", "what_changes": "the thickness", "about": "These values are gathered from the members' own records, and the series may have further members that aren't given here. A pair of members is compared in the methods that have both. The methods disagree on it if two put it in opposite orders, each by more than any stated margin, and it's otherwise too close to tell if one is within that margin. Signs are counted likewise. A percentage is null where the mean size is within the margin. Agreement between methods doesn't show that they're right.", "quantities": [{"quantity": "the ballistic conductance per area along [011], in 1/(fΩ m²)", "methods_and_checks": ["Plane-wave DFT in VASP, for perfect, free-standing cuts through the crystal, relaxed in r²SCAN, and scaled to each other method's lattice. The cover has one atom in every 2 repeats of the bare film, or 7.8 per nm². It's perfectly ordered, so it changes the bands but scatters nothing. Its atoms lie 3.6 Å apart, in rows that are 3.6 Å apart and run at 45° to [011] and 0° to [001]. Sizes are nominal. The ballistic conductance counts the open channels at 300 K, and isn't a resistivity. It hasn't been checked against measurements."], "members": [{"member": "0.72 nm, of Cu8O", "r²SCAN": 0.857, "PBEsol": 0.863, "RPBE": 0.811}, {"member": "1.07 nm, of Cu12O", "r²SCAN": 0.901, "PBEsol": 0.904, "RPBE": 0.823}], "agreement": {"margin": 0.04, "all methods": {"on_each_member's_sign": {"agree": 2, "disagree": 0}, "on_each_pair's_order": {"agree": 0, "disagree": 0, "too_close_to_tell": 1}}, "PBEsol against r²SCAN": {"on_each_member's_sign": {"agree": 2, "disagree": 0}, "on_each_pair's_order": {"agree": 1, "disagree": 0}, "mean_difference": 0.0045, "mean_absolute_difference_as_percent_of_the_mean_size": 0.5, "mean_absolute_difference_in_changes_between_members_as_percent_of_their_mean_size": 6.8}, "RPBE against r²SCAN": {"on_each_member's_sign": {"agree": 2, "disagree": 0}, "on_each_pair's_order": {"agree": 0, "disagree": 0, "too_close_to_tell": 1}, "mean_difference": -0.062, "mean_absolute_difference_as_percent_of_the_mean_size": 7.1, "mean_absolute_difference_in_changes_between_members_as_percent_of_their_mean_size": 72.7}}}, {"quantity": "the ballistic conductance per area along [001], in 1/(fΩ m²)", "methods_and_checks": ["Plane-wave DFT in VASP, for perfect, free-standing cuts through the crystal, relaxed in r²SCAN, and scaled to each other method's lattice. The cover has one atom in every 2 repeats of the bare film, or 7.8 per nm². It's perfectly ordered, so it changes the bands but scatters nothing. Its atoms lie 3.6 Å apart, in rows that are 3.6 Å apart and run at 45° to [011] and 0° to [001]. Sizes are nominal. The ballistic conductance counts the open channels at 300 K, and isn't a resistivity. It hasn't been checked against measurements."], "members": [{"member": "0.72 nm, of Cu8O", "r²SCAN": 0.76, "PBEsol": 0.77, "RPBE": 0.718}, {"member": "1.07 nm, of Cu12O", "r²SCAN": 0.809, "PBEsol": 0.817, "RPBE": 0.746}], "agreement": {"margin": 0.03, "all methods": {"on_each_member's_sign": {"agree": 2, "disagree": 0}, "on_each_pair's_order": {"agree": 0, "disagree": 0, "too_close_to_tell": 1}}, "PBEsol against r²SCAN": {"on_each_member's_sign": {"agree": 2, "disagree": 0}, "on_each_pair's_order": {"agree": 1, "disagree": 0}, "mean_difference": 0.009, "mean_absolute_difference_as_percent_of_the_mean_size": 1.1, "mean_absolute_difference_in_changes_between_members_as_percent_of_their_mean_size": 4.1}, "RPBE against r²SCAN": {"on_each_member's_sign": {"agree": 2, "disagree": 0}, "on_each_pair's_order": {"agree": 0, "disagree": 0, "too_close_to_tell": 1}, "mean_difference": -0.0525, "mean_absolute_difference_as_percent_of_the_mean_size": 6.7, "mean_absolute_difference_in_changes_between_members_as_percent_of_their_mean_size": 42.9}}}, {"quantity": "the adsorption energy over half a molecule, in eV", "methods_and_checks": ["Plane-wave DFT in VASP, for perfect, free-standing cuts through the crystal, relaxed in r²SCAN, and scaled to each other method's lattice. The cover has one atom in every 2 repeats of the bare film, or 7.8 per nm². It's perfectly ordered, so it changes the bands but scatters nothing. Its atoms lie 3.6 Å apart, in rows that are 3.6 Å apart and run at 45° to [011] and 0° to [001]. Sizes are nominal. The ballistic conductance counts the open channels at 300 K, and isn't a resistivity. It hasn't been checked against measurements."], "members": [{"member": "0.72 nm, of Cu8O", "r²SCAN": -2.1, "PBEsol": -2.03, "RPBE": -1.54}, {"member": "1.07 nm, of Cu12O", "r²SCAN": -2.05, "PBEsol": -1.98, "RPBE": -1.51}], "agreement": {"margin": 0.03, "all methods": {"on_each_member's_sign": {"agree": 2, "disagree": 0}, "on_each_pair's_order": {"agree": 0, "disagree": 0, "too_close_to_tell": 1}}, "PBEsol against r²SCAN": {"on_each_member's_sign": {"agree": 2, "disagree": 0}, "on_each_pair's_order": {"agree": 1, "disagree": 0}, "mean_difference": 0.07, "mean_absolute_difference_as_percent_of_the_mean_size": 3.4, "mean_absolute_difference_in_changes_between_members_as_percent_of_their_mean_size": 0.0}, "RPBE against r²SCAN": {"on_each_member's_sign": {"agree": 2, "disagree": 0}, "on_each_pair's_order": {"agree": 0, "disagree": 0, "too_close_to_tell": 1}, "mean_difference": 0.55, "mean_absolute_difference_as_percent_of_the_mean_size": 26.5, "mean_absolute_difference_in_changes_between_members_as_percent_of_their_mean_size": 40.0}}}]}